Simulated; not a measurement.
{"formula": "FrLiPbS2", "space_group": "C2/m", "property": "orbital make-up of the electronic states", "method": {"name": "r²SCAN+rVV10, with Löwdin's projections of the states", "program": "our DFT code", "known_error": "In our tests on 61 crystals, our DFT code and VASP agreed within 0.05 eV on a centre and 1 point on a share nine times in ten, but another choice of orbitals often changes a share by 10 to 60% of itself, and typically moves a centre by 0.1 eV, or by 0.3 for an early metal's d and 0.7 for a metal's p."}, "notes": ["Our DFT code projects the states on free atoms' orbitals, made orthogonal by Löwdin's method, and our own script averages over energy, so counts and shares are approximate.", "A shell's centre is the mean energy of the middle 80% of its filled states, over all its element's atoms, and its marks are the means around their 10% and 90% points. Its count includes its share of the bonds, so a formally empty shell has one too.", "Energies are from the valence-band top, and states are counted down to −17 eV. A shell may have gaps between its marks, so its centre is a mean and needn't be a level. Weight in a distant band can pull a mark far out, and the centre too.", "The shares of the highest filled and the lowest empty state are means over any states that are degenerate with them. Those within 0.3 eV can differ, since a flatter band nearby can outweigh that state.", "These states are calculated without spin–orbit coupling, which would split Pb 6p.", "The remaining notes are on the crystal's structure and ground state.", "Nearly all the compounds of Fr from which the hull is built are copies of like elements' compounds, so a missing competing phase is likelier than usual.", "The gap in r²SCAN+rVV10 is typically 20 to 30% too narrow, by our tests.", "With spin–orbit coupling a gap in r²SCAN+rVV10 is usually too narrow, so it needn't be nearer the real one than the gap without."], "caution": "Some of these results are doubtful; see the notes after them.", "structure": {"cell": {"a": 15.049, "b": 4.292, "c": 9.655, "beta": 91.63}, "sites": [["Fr", "4i", 0.1572, 0, 0.1754], ["Li", "4i", 0.1965, 0, 0.5622], ["Pb", "4i", 0.4418, 0, 0.2934], ["S", "4i", 0.1554, 0, 0.808], ["S", "4i", 0.3592, 0, 0.5274]], "relaxed_in": "r²SCAN+rVV10", "starting_structure": "a guess, made by putting other elements into another crystal's structure, with its cell estimated from like compounds, by learned potentials and a fit to DFT's volumes"}, "values": {"filled_shells": {"Pb 6s": {"electrons_per_atom": 1.8, "centre_eV": -6.97, "lower_mark_eV": -10.4, "upper_mark_eV": -1.9}, "Pb 6p": {"electrons_per_atom": 1.8, "centre_eV": null, "lower_mark_eV": null, "upper_mark_eV": -1.0}, "S 3p": {"electrons_per_atom": 5.0, "centre_eV": -1.59, "lower_mark_eV": -3.5, "upper_mark_eV": -0.5}}, "shares_within_0.3_eV_of_the_valence_band_top_percent": {"S 3p": 81, "Pb 6s": 10, "Pb 6p": 5, "the rest": 4}, "shares_within_0.3_eV_of_the_conduction_band_bottom_percent": {"Pb 6p": 48, "S 3p": 7, "Pb 6s": 3, "the rest": 42}, "shares_of_the_highest_filled_state_percent": {"S 3p": 79, "Pb 6s": 12, "Pb 6p": 5, "the rest": 4}, "shares_of_the_lowest_empty_state_percent": {"Pb 6p": 44, "S 3p": 6, "Pb 6s": 3, "the rest": 47}}, "ground_state": {"method": "r²SCAN+rVV10", "program": "our DFT code", "energy_above_hull_meV_per_atom": 7, "magnetic_order": "none"}, "notes_on_the_results": {"notes": ["Part of Pb 6p lies far down, among the s bands, which pull its lower mark down to −11.0 eV, and can pull its centre too, which comes out at −3.09 eV, so neither is given as a value.", "The rest of the states lies in shells that aren't named, such as most elements' outer s, or in no orbital, as between the atoms. At the conduction-band bottom it is so large that the named shells are a poor description. Most metals' empty p shells aren't projected on, so their neighbours' counts and shares take in part of that weight."]}, "run_times": {"this_property": ["Our DFT code, r²SCAN+rVV10 single point with density of states (10 atoms, 108 k-points, 1,176-point k-mesh for the density of states): 71 s on 16 vCPUs (Intel Xeon)."]}}